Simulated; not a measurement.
{"property": "how strain changes a point defect's energies", "host": "silicon", "formula": "Si", "defect": "Al on a site of Si paired with Zn on a site of Si", "symbol": "Al_Si–Zn_Si", "method": "Plane-wave PAW DFT in our DFT code, in a supercell of 256 sites with one k-point away from Γ, Gaussian smearing of 0.01 eV and no symmetry, at 0 K and without vibrations, dispersion or spin–orbit coupling. Each charge starts from its own lowest site, structure and spin, which a search of many sites, rebonded shapes and random moves had found in r²SCAN and HSE06, without strain and with an older build. HSE06 relaxed the atoms to 0.005 eV/Å without strain, and to 0.01 at each strain of the series. DD-r²SCAN and r²SCAN each moved the atoms again, without strain. Each method has its own lattice and elastic constants, and its cutoff's middle is 390 eV in HSE06, 450 eV in DD-r²SCAN and 450 eV in r²SCAN. DD-r²SCAN is a dielectric-dependent global hybrid on r²SCAN, whose 8.5% of exact exchange is the inverse of r²SCAN's optical permittivity. G₀W₀ gives only the slope of the host's gap, on r²SCAN's orbitals and lattice and among 6×6×6 k-points, and warned that its gap or screening isn't converged. Each relaxed cell was searched for lower electronic states, with an open shell's net spin held. A strained one starts from the unstrained structure and magnetic order, so another form may come lower under strain. Dipoles come from the stress less the perfect supercell's, averaged over the defect's own symmetry. Charged formation energies have Kumagai and Oba's correction, with r²SCAN's static permittivity and its slope in the strain. Their dipoles take the band edge's own slope, in place of the program's estimated offset.", "known_error": "Against measurements, and as a share of their mean size, HSE06 missed the volumes of 12 dopants in Si, Ge, GaAs and diamond by 20% on average, the pressure shifts of 16 levels in Si, Ge, GaAs and InP by 19%, and the traceless dipoles of 6 defects in Si and diamond by 26%, with every clear sign right. Most of those levels' shifts are largely the band's own. No other host was checked, and so no oxide or nitride.", "definitions": "Strain and stress are positive in tension. The conventional cell's a lies along x and its b in the plane of x and y, and tensors are listed as xx, yy, zz, yz, xz and xy. The elastic dipole is minus the formation energy's slope in the strain, with the atoms' chemical potentials fixed. The relaxation volume is that energy's slope in the pressure, where 1 Å³ is 6.24 meV/GPa. It's the crystal's change of volume at a fixed number of sites. An atom's listed neighbours are only its nearest, and may leave out bonds that are over about a tenth longer. A charged defect's values depend on where its electrons go, and have the Fermi level tied to the valence band's top unless they name the conduction band. Where a strain splits either edge, dipoles and slopes take its mean, while the series takes the highest valence state and the lowest conduction one. Under biaxial strain the crystal is a film on the named plane with a free face, and under uniaxial stress a bar along the named direction with free sides, both by linear elasticity. Slopes are for the printed orientation under each equivalent plane or direction. The series takes at each sign the one that lowers the energy most, as if the defect could turn. Each charge is oriented and turned by itself, so the difference of two charges' printed slopes needn't be a level's.", "notes": [], "host_crystal": {"space_group": "Fd-3m", "a_b_c_Å": {"HSE06": [5.439, 5.439, 5.439], "DD-r²SCAN": [5.438, 5.438, 5.438], "r²SCAN": [5.444, 5.444, 5.444]}, "volume_per_atom_Å3": {"HSE06": 20.11, "DD-r²SCAN": 20.1, "r²SCAN": 20.17}, "bulk_modulus_GPa": {"HSE06": 98, "DD-r²SCAN": 99, "r²SCAN": 97}, "elastic_constants_in_HSE06_GPa": {"C11": 169, "C12": 63, "C44": 81}, "band_gap_eV": {"HSE06": 1.14, "DD-r²SCAN": 1.13, "r²SCAN": 0.77}, "gap_under_pressure_meV_per_GPa": {"HSE06": -17.8, "DD-r²SCAN": -17.0, "r²SCAN": -17.7, "G₀W₀": -15.4}, "dipole_to_add_per_unit_charge_for_the_conduction_band_in_HSE06_eV": [-1.7, -1.7, -1.7, 0.0, 0.0, 0.0]}, "states": [{"charge": 0, "net_spin_μB": 1, "structure_in_HSE06": {"point_group_within_0.04_Å": "m", "in_words": "One Zn has 3 Si at 2.34 to 2.44 Å, and lies 0.36 Å from a site of Si, which in the perfect crystal has 4 neighbours at a mean 2.35 Å. One Al has 3 Si at 2.40 to 2.41 Å, and lies 0.18 Å from a site of Si, which in the perfect crystal has 4 neighbours at a mean 2.35 Å. The largest moments, in μB, are 0.19 on Si and 0.12 on Zn.", "nearest_atoms_Å": ["Zn -0.82 0.82 -0.86", "Al 0.82 -0.82 0.86", "Si -2.06 -0.84 -1.95", "Si 0.84 2.06 -1.95", "Si -0.76 -2.11 2.13", "Si 2.11 0.76 2.13", "Si 2.11 -2.11 -0.73", "Si -2.04 2.04 0.86"]}, "Bader_charges_and_volumes_in_HSE06": "Zn +0.07 e and 19.7 Å³; Al +1.76 e and 10.3 Å³", "elastic_dipole_eV": {"HSE06": [6.6, 6.6, 4.2, 2.4, -2.4, 6.1], "DD-r²SCAN": [5.8, 5.8, 3.3, 2.5, -2.5, 6.2], "r²SCAN": [5.3, 5.3, 2.8, 2.6, -2.6, 6.3]}, "relaxation_volume_Å3": {"HSE06": 9.5, "DD-r²SCAN": 8.1, "r²SCAN": 7.4}, "slopes_of_the_formation_energy": {"meV_per_%_of_biaxial_strain": {"(0 0 1)": {"HSE06": -101, "DD-r²SCAN": -92, "r²SCAN": -85}, "(0 1 0), (1 0 0)": {"HSE06": -59, "DD-r²SCAN": -49, "r²SCAN": -42}}, "meV_per_%_of_strain_under_uniaxial_stress": {"[1 1 0]": {"HSE06": -112, "DD-r²SCAN": -109, "r²SCAN": -106}, "[1 -1 0]": {"HSE06": 17, "DD-r²SCAN": 23, "r²SCAN": 27}, "[1 0 -1], [0 1 1]": {"HSE06": -53, "DD-r²SCAN": -50, "r²SCAN": -47}, "[1 0 1], [0 1 -1]": {"HSE06": -2, "DD-r²SCAN": 4, "r²SCAN": 7}}}}, {"charge": -1, "net_spin_μB": 0, "structure_in_HSE06": {"point_group_within_0.04_Å": "3m", "in_words": "One Zn has 3 Si at 2.33 Å, and lies 0.36 Å from a site of Si, which in the perfect crystal has 4 neighbours at a mean 2.35 Å. One Al has 3 Si at 2.40 Å and 1 Zn at 2.86 Å, and lies on a site of Si, which in the perfect crystal has 4 neighbours at a mean 2.35 Å.", "nearest_atoms_Å": ["Al -0.82 0.82 0.82", "Zn 0.82 -0.82 -0.82", "Si -0.85 -1.97 -1.97", "Si 1.97 0.85 -1.97", "Si 1.97 -1.97 0.85", "Si 0.73 2.12 2.12", "Si -2.12 2.12 -0.73", "Si -2.12 -0.73 2.12"]}, "Bader_charges_and_volumes_in_HSE06": "Zn +0.06 e and 19.0 Å³; Al +1.79 e and 10.0 Å³", "elastic_dipole_eV": {"HSE06": [5.2, 5.2, 5.2, -4.7, 4.7, 4.7], "DD-r²SCAN": [4.5, 4.5, 4.5, -4.8, 4.8, 4.8], "r²SCAN": [4.1, 4.1, 4.1, -4.8, 4.8, 4.8]}, "relaxation_volume_Å3": {"HSE06": 8.5, "DD-r²SCAN": 7.4, "r²SCAN": 6.8}, "relaxation_volume_with_the_Fermi_level_at_the_conduction_band_Å3": {"HSE06": 11.4, "DD-r²SCAN": 10.1, "r²SCAN": 9.7}, "slopes_of_the_formation_energy": {"meV_per_%_of_biaxial_strain": {"(0 0 1), (0 1 0), (1 0 0)": {"HSE06": -66, "DD-r²SCAN": -57, "r²SCAN": -52}}, "meV_per_%_of_strain_under_uniaxial_stress": {"[1 1 0], [1 0 1], [0 1 -1]": {"HSE06": -81, "DD-r²SCAN": -78, "r²SCAN": -76}, "[1 -1 0], [1 0 -1], [0 1 1]": {"HSE06": 19, "DD-r²SCAN": 24, "r²SCAN": 27}}}}], "levels": [{"transition": "(0/-1)", "above_the_valence_band_eV": {"HSE06": 0.2, "DD-r²SCAN": 0.2, "r²SCAN": 0.08}, "growth_of_its_distance_from_the_valence_band_meV_per_GPa": {"HSE06": -6, "DD-r²SCAN": -4, "r²SCAN": -3}, "growth_of_its_distance_from_the_conduction_band_meV_per_GPa": {"HSE06": -12, "DD-r²SCAN": -13, "r²SCAN": -14}}], "agreement_of_the_methods": "Each of the defect's volumes and slopes has 3 methods. Of the 13 that aren't close to zero, they agree on every sign, and their range is a median 20% of the largest size. They agree on the order of the charges' volumes. With r²SCAN in VASP at 600 eV, on the same lattice, elastic constants and k-points, the relaxation volume of the charge 0 is 7.6 Å³ against 7.4, which differs by 1% of the host's volume per atom. Its dipole's components change by up to 0.1 eV and its principal values by 0.2, of at most 11.5.", "series_in_HSE06": {"hydrostatic_pressure": {"volume_change_%": [-1.5, 0.0, 1.5], "pressure_GPa": [1.52, 0.0, -1.42], "band_gap_eV": [1.109, 1.136, 1.162], "charge_0": {"change_in_formation_energy_meV": [84, 0, -90], "mean_distance_from_Zn_to_its_3_nearest_Si_Å": [2.358, 2.372, 2.386], "mean_distance_from_Al_to_its_3_nearest_Si_Å": [2.397, 2.405, 2.413]}, "charge_-1": {"change_in_formation_energy_meV": [76, 0, -82], "mean_distance_from_Zn_to_its_3_nearest_Si_Å": [2.322, 2.334, 2.346], "mean_distance_from_Al_to_its_3_nearest_Si_Å": [2.397, 2.404, 2.412]}, "(0/-1)_above_the_valence_band_eV": [0.196, 0.205, 0.213]}, "biaxial_strain_on_(0 0 1)_unless_another_is_named": {"strain_%": [-2.0, -1.0, 0.0, 1.0, 2.0], "stress_GPa": [-3.92, -1.9, 0.0, 1.8, 3.49], "volume_change_per_unit_strain": 1.26, "band_gap_eV": [0.89, 1.015, 1.136, 0.965, 0.799], "rise_of_the_valence_top_beyond_its_mean_slope_meV": [97, 46, 0, 86, 169], "what_spin–orbit_coupling_would_add_to_that_rise_meV": [0, 0, 0, -14, -16], "charge_0": {"plane": ["(0 1 0)", "(0 1 0)", null, "(0 0 1)", "(0 0 1)"], "change_in_formation_energy_meV": [-13, 23, 0, -112, -244], "mean_distance_from_Zn_to_its_3_nearest_Si_Å": [2.347, 2.358, 2.372, 2.384, 2.395], "mean_distance_from_Al_to_its_3_nearest_Si_Å": [2.397, 2.399, 2.405, 2.411, 2.418]}, "charge_-1": {"change_in_formation_energy_meV": [-58, 0, 0, -167, -354], "mean_distance_from_Zn_to_its_3_nearest_Si_Å": [2.318, 2.325, 2.334, 2.344, 2.355], "mean_distance_from_Al_to_its_3_nearest_Si_Å": [2.402, 2.4, 2.404, 2.412, 2.421]}, "(0/-1)_above_the_valence_band_eV": [0.16, 0.182, 0.205, 0.15, 0.094]}, "uniaxial_stress_along_[1 1 0]_unless_another_is_named": {"strain_%": [-1.0, 0.0, 1.0], "stress_GPa": [-1.76, 0.0, 1.7], "volume_change_per_unit_strain": 0.59, "band_gap_eV": [1.027, 1.136, 1.048], "rise_of_the_valence_top_beyond_its_mean_slope_meV": [74, 0, 40], "what_spin–orbit_coupling_would_add_to_that_rise_meV": [-13, 0, -5], "charge_0": {"direction": ["[1 -1 0]", null, "[1 1 0]"], "change_in_formation_energy_meV": [-30, 0, -111], "mean_distance_from_Zn_to_its_3_nearest_Si_Å": [2.368, 2.372, 2.379], "mean_distance_from_Al_to_its_3_nearest_Si_Å": [2.405, 2.405, 2.411]}, "charge_-1": {"direction": ["[1 -1 0]", null, "[1 1 0]"], "change_in_formation_energy_meV": [-111, 0, -120], "mean_distance_from_Zn_to_its_3_nearest_Si_Å": [2.332, 2.334, 2.341], "mean_distance_from_Al_to_its_3_nearest_Si_Å": [2.405, 2.404, 2.41]}, "(0/-1)_above_the_valence_band_eV": [0.124, 0.205, 0.196]}}, "run_times": ["HSE06 relaxation and search for lower states of the perfect supercell, in our DFT code (256 atoms): 30 s on one H200.", "HSE06 relaxation and search for lower states, in our DFT code, 2 runs (256 atoms): 39 to 85 s each on one H100.", "HSE06 relaxations and searches for lower states under strain of the perfect supercell, in our DFT code, 3 runs (256 atoms): 59 to 105 s each on one H100.", "HSE06 relaxations and searches for lower states under strain of the perfect supercell, in our DFT code, 2 runs (256 atoms): 61 to 65 s each on one H200.", "HSE06 relaxations and searches for lower states under strain, in our DFT code, 2 runs (256 atoms): 262 to 295 s each on one H100.", "DD-r²SCAN relaxation and search for lower states of the perfect supercell, in our DFT code (256 atoms): 47 s on one H200.", "DD-r²SCAN relaxation and search for lower states, in our DFT code, 2 runs (256 atoms): 51 to 62 s each on one H100.", "r²SCAN relaxation and search for lower states of the perfect supercell, in our DFT code (256 atoms): 158 s on 16 vCPUs (AMD EPYC).", "r²SCAN relaxation and search for lower states, in our DFT code, 2 runs (256 atoms): 209 to 560 s each on 16 vCPUs (Intel Xeon)."]}